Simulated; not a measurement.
{"reaction": "Pt(MeCp)(CH3)3 + PH3 → Pt(MeCp)(CH3)2(PH2) + CH4", "what": "Protolysis in the gas: the PH2 of PH3 takes the place of CH3 on Pt, and that leaves with its H.", "abbreviations": {"MeCp": "methylcyclopentadienyl, C6H7"}, "about": "One reaction of two uncharged molecules in the gas. The first is a precursor for atomic layer or chemical vapour deposition, a fragment of one or the product of its earlier exchanges, and the other a co-reactant, etchant, by-product or radical that it may meet. Such reactions run where doses overlap, and are only analogues of those on a surface. The reaction was listed by rule, so the same pair may react faster in another way, and its molecules may never have been made. Each is taken as a monomer, though some, such as BH3 and many of Al's, dimerise. Formulas show which atoms are joined, and no multiple bonds.", "method": {"program": "PySCF 2.15.1, in Gaussian basis sets with density fitting. Elements beyond Kr have scalar-relativistic core potentials, and lighter ones no relativity.", "search": "The learned potential OrbMol-v2 searched each molecule's shapes, conformers and spins. It sought the path from random guesses with the bonds half made, and by drawing the free molecules together, and followed each saddle down on both sides. Isomers of one complex are taken to interconvert freely.", "structures": "The lowest few forms of each molecule and the lowest path's saddles were relaxed in ωB97X-D3(BJ), in def2-TZVP with def2-SVP on C and H. So were that path's intermediates, and the reactants' complex and the deepest one where the potential binds them by over 34 kJ/mol, in one whole spin. That functional also gave the harmonic vibrations (by finite differences), the dipoles, the Mayer bond orders and the Hirshfeld charges, whose free atoms are spherical, spin-restricted Hartree–Fock ones.", "energies": "Single points on those structures in def2-TZVPD, with no counterpoise correction. ωB97M-V is the main method, and each molecule has the spin that is lowest in it. Open shells are unrestricted, and so is a singlet saddle, pair's complex or molecule with a partly filled d shell, where ωB97X-D3(BJ) finds that lower. Those states were tested for stability only in that functional, from which the others start. The d⁰ molecules of Cr, Ru and Os were tested too, unless a doubt says otherwise, but are taken as open shells only where all four functionals prefer that by 8 kJ/mol or more, since exact exchange favours it. Other singlet molecules are restricted and untested. r²SCAN has no exact exchange, and usually puts barriers too low. Spin–orbit coupling is left out, but for the levels of free O, OH and halogen atoms, which are from separate first-order PBE0 runs in our DFT code.", "thermal_terms": "Ideal gases at 1 bar, of rigid rotors with unscaled harmonic vibrations, each in one conformer. The entropy of modes under about 100 cm⁻¹ is damped by Grimme's formula. All the methods share these terms.", "rates": "Transition-state theory from the free reactants over each saddle, with Eckart's tunnelling. That is in series with their meeting, as hard spheres 5 Å across, and with the products' parting, by detailed balance with such a meeting (or for a single product, with its falling apart at kT/h). They're forward rates, in the limit of high pressure, with any complex in a steady state. An error of 10 kJ/mol changes one eightfold at 300 °C. The shared entropies' error can be tenfold too, and isn't in the spread."}, "known_errors": ["Against measurements on small molecules, ωB97M-V missed three of our five marks. Its reaction enthalpies are off by 7 kJ/mol on average (8%) in 27 cases with no transition metal, which passed, and by 20 (24%) in 14 with one, which missed. Its 16 rates of abstraction are off threefold on average, which passed. Its 12 other rates are off twentyfold, and their changes between like cases by 106%, which missed. The worst are its only two of transition metals: Ti(NMe2)4 with NH3 is ten million times too slow, for no known reason, and Fe(CO)4 with H2, which changes spin, 20,000 times too fast. Its 20 activation energies are off by 7 kJ/mol (42%), which missed. In that order CCSD(T), which lacks that Ti case, is off by 6%, 16%, elevenfold, eightfold and 21%. Four more cases have no calculated rate. Nearly all the rates are of silanes and germanes, and none is of Mo, W, Ru, Rh or Ir, nor of an exchange between centres, a silylation, an addition to an oxo or a transfer of O.", "In 47 random cases with a rate, most of them small, a separate search from other random starts gave one over ten times higher in 1 (2%), by 300,000 times, and over ten times lower in 2.", "DFT refines only the potential's lowest saddle for a stage, unless that fails. "], "molecules": {"Pt(MeCp)(CH3)3": {"spin": "singlet", "reacting_bonds": ["Pt–C 2.05 Å, order 0.95"], "charges_e": ["Pt +0.49"], "dipole_D": 1.75, "symmetry_number": 1}, "PH3": {"spin": "singlet", "reacting_bonds": ["H–P 1.42 Å, order 0.98"], "dipole_D": 0.72, "symmetry_number": 3}, "Pt(MeCp)(CH3)2(PH2)": {"spin": "singlet", "reacting_bonds": ["Pt–P 2.30 Å, order 0.96"], "charges_e": ["Pt +0.44"], "dipole_D": 2.43, "symmetry_number": 1}, "CH4": {"spin": "singlet", "reacting_bonds": ["H–C 1.10 Å, order 1.00"], "dipole_D": 0.0, "symmetry_number": 12}}, "reaction_enthalpy_at_298_K_kJ_mol": {"ωB97M-V": -85.3, "PW6B95-D3(BJ)": -92.6, "PBE0-D3(BJ)": -93.0, "r²SCAN-D4": -91.6, "range": "7.7 kJ/mol, 8% of their mean size", "signs": "agree"}, "of_which_zero_point_kJ_mol": 6.3, "reaction_entropy_at_298_K_J_mol_K": -11.4, "ωB97M-V_reaction_free_energy_at_1_bar_kJ_mol": {"100 °C": -81.2, "200 °C": -80.4, "300 °C": -79.6, "400 °C": -78.8}, "paths": [{"whole_spin": "singlet", "tries": 160, "path": "The lowest found. A lower one may exist.", "stages": [{"saddle_between": "the reactants' complex and the products' complex, by descents on the potential, whose saddle is like this one", "imaginary_mode_cm-1": "1021i", "enthalpy_over_the_free_reactants_at_298_K_kJ_mol": {"ωB97M-V": 169.8, "PBE0-D3(BJ)": 137.7, "r²SCAN-D4": 130.4, "range": "39.4 kJ/mol, 27% of their mean size", "signs": "agree"}, "of_which_zero_point_kJ_mol": 0.5, "entropy_at_298_K_J_mol_K": -157.3, "parting": ["Pt–C 2.20 Å, order 0.62", "H–P 1.81 Å, order 0.40"], "forming": ["Pt–P 2.50 Å, order 0.57", "H–C 1.58 Å, order 0.28"], "other_bonds_between_the_two": ["Pt–H 1.67 Å, order 0.30"], "charge_on_the_first_reactants_atoms_e": 0.07, "structure_Å": "Pt 0.00 0.00 0.00; C 0.86 -0.16 -2.02; H 1.79 0.41 -1.97; H 1.07 -1.24 -2.09; H 0.34 0.13 -2.95; C 1.77 -0.79 0.74; H 1.62 -1.85 0.99; H 2.11 -0.27 1.65; H 2.57 -0.72 -0.02; C 0.91 1.81 0.19; H 1.98 1.74 -0.05; H 0.77 2.12 1.23; H 0.41 2.52 -0.49; C -2.02 1.91 2.59; H -1.29 2.12 3.39; H -3.02 2.20 2.93; H -1.76 2.55 1.72; C -1.99 0.47 2.18; C -0.75 -0.30 1.97; H 0.06 -0.20 2.70; C -1.20 -1.65 1.54; H -0.56 -2.53 1.43; C -2.57 -1.61 1.40; H -3.19 -2.43 1.04; C -3.05 -0.31 1.80; H -4.10 0.01 1.77; P -2.11 1.01 -0.89; H -1.84 1.41 -2.24; H -2.78 -0.17 -1.30; H -0.56 0.35 -1.54"}]}], "rates": {"°C": [100, 200, 300, 400], "log10_rate_constant_cm3_per_molecule_and_s": {"ωB97M-V": [-38.0, -32.9, -29.5, -27.1], "PBE0-D3(BJ)": [-33.6, -29.4, -26.6, -24.6], "r²SCAN-D4": [-32.5, -28.6, -25.9, -24.0], "range": [5.5, 4.3, 3.6, 3.1]}, "ωB97M-V_log10_chance_per_collision": [-28.6, -23.6, -20.2, -17.8], "ωB97M-V_limited_at_300_°C_by": "a saddle", "ωB97M-V_tunnelling_factor_at_the_highest_saddle": [2.1, 1.6, 1.3, 1.2]}, "doubts": ["Some of these results are doubtful; see the notes after them."], "notes_on_the_results": {"doubts": ["The singlet saddle didn't converge in PW6B95-D3(BJ)."]}, "run_times": ["search over shapes, conformers and spins, with the learned potential OrbMol-v2, 2 runs (25 to 26 atoms): 144 to 225 s each on 16 vCPUs (AMD EPYC).", "ωB97X-D3(BJ) relaxations and vibrations, and single points in four functionals, in PySCF, 2 runs (25 to 26 atoms): 2,424 to 4,748 s each on 8 vCPUs (Intel Xeon).", "search over shapes, conformers and spins, with the learned potential OrbMol-v2, 2 runs (4 to 5 atoms): 9 to 14 s each on 4 vCPUs (Intel Xeon).", "ωB97X-D3(BJ) relaxations and vibrations, and single points in four functionals, in PySCF, 2 runs (4 to 5 atoms): 15 to 21 s each on 4 vCPUs (AMD EPYC).", "search for a reaction's path, with the learned potential OrbMol-v2, 2 runs (30 atoms): 930 to 2,036 s each on 16 vCPUs (AMD EPYC, Intel Xeon).", "ωB97X-D3(BJ) saddle search and vibrations, and single points in four functionals, in PySCF (30 atoms): 5,952 s on 16 vCPUs (AMD EPYC)."]}